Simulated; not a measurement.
{"property": "ideal strength in uniaxial strain", "host": "InAs", "host_structure": "zinc-blende", "load": "uniaxial strain normal to (1 1 1)", "series": ["Ideal strengths of zinc-blende InAs", "The ideal strength of zinc-blende crystals in uniaxial strain normal to (1 1 1)"], "definition": "The crystal is stretched along z, the normal to (1 1 1), with that plane's lattice held, as in a film on a rigid substrate. Its atoms relax, and its planes may slide. The x axis is along [1 -1 0]. The ideal strength is the first peak of the true stress against the engineering strain, along a path that keeps the cell's periodicity and the symmetry that the load leaves. It is an upper bound for a crystal with no defects, and real ones usually fail far below it.", "method": "r²SCAN, PBEsol and RPBE each relaxed the crystal and followed its own path, in VASP 6.6.1 (a patched build), in a cell of 2 atoms with 4,096 k-points and Gaussian smearing of 0.1 eV. All values are from plane waves to 600 eV and the PAW datasets In_d_GW and As_d. Stresses were corrected for the basis's Pulay stress. An optimiser of ours relaxed whatever the load's symmetry leaves free, until what was left should change the stress by about 1% or 0.02 GPa, though a point, even the peak, can be some 6% high where the crystal is about to give way. The highest point was then nudged, within that symmetry, and relaxed again more tightly. A fall of under 2% or 0.03 GPa isn't counted as a peak. The peak is the highest calculated point, so its strain can be off by half a step, and its stress can be about 2% low. HSE06 is a single point at r²SCAN's peak, on 125 k-points. Its stress is the slope of its energy along that path, with r²SCAN's change to the finer mesh added, so it only estimates its own peak. The runs had no spin, and at the highest stress a start from parallel moments found no lower state. r²SCAN's path was tested near its highest stress, and further back if it was unstable there. The test took the phonons by finite displacements (Phonopy), at the 16 wavevectors of a supercell of 32 atoms with 28 k-points, and long waves in every direction from the elastic constants under that stress. It misses instabilities at other wavevectors, and any that has healed by that strain. Wavevectors are in the conventional cell's reciprocal vectors. Gaps are those on the k-mesh. There is no spin–orbit coupling, zero-point motion or temperature.", "known_errors": "Values of this sort haven't been checked against measurements. In a sample of cases, a finer k-mesh with less smearing moved most peaks by under 1%, but several metals' by up to 7%. Where a curve pauses, the mesh can also decide whether that pause counts as the first peak, and so change the value severalfold. Single points in a second code, our DFT code, on the same structures gave most peak stresses within 2%, and all over 1 GPa within 6%. Where PBEsol's peak was estimated in the same way as HSE06's, as a test, it missed that functional's own by 1% at the median, but by over 10% in a few cases.", "peak_stress_GPa": {"r2SCAN": 9.99, "PBEsol": 9.87, "RPBE": 7.17, "HSE06": 9.95}, "agreement": "The methods span 2.82 GPa, or 31% of their mean size.", "strain_at_the_peak_percent": {"r2SCAN": 15.0, "PBEsol": 16.1, "RPBE": 14.0}, "how_the_path_ends": {"r2SCAN, PBEsol and RPBE": "The stress passes through a smooth peak."}, "earlier_instability": "In r²SCAN no tested phonon or long wave is clearly unstable at a strain of 15.0%, where the stress is 100% of its highest.", "peak_stress_over_modulus_under_this_load_r2SCAN": 0.092, "unstrained_crystal": {"space_group": "F-43m (216)", "conventional_cell_to_which_the_indices_refer": {"r2SCAN": {"a_ang": 6.11}, "PBEsol": {"a_ang": 6.086}, "RPBE": {"a_ang": 6.255}}, "modulus_under_this_load_from_the_elastic_constants_r2SCAN_GPa": 109, "the_same_from_a_parabola_through_the_path's_first_three_points_r2SCAN_GPa": 107, "structure_r2SCAN": {"cell_ang": [[-2.16, -1.247, 3.528], [2.16, -1.247, 3.528], [0.0, 2.494, 3.528]], "atoms_ang": ["In 0.000 0.000 0.000", "As 0.000 0.000 2.646"]}}, "path_r2SCAN": {"columns": ["strain_percent", "stress_GPa", "energy_meV_per_atom", "volume_change_percent", "the_In–As_bond_that_stretches_most_ang", "gap_eV"], "rows": ["0.0 | 0.01 | 0.0 | 0.0 | 2.646 | 0.0", "1.2 | 1.27 | 1.4 | 1.2 | 2.664 | 0.0", "3.0 | 3.09 | 8.4 | 3.0 | 2.695 | 0.0", "6.0 | 5.72 | 32.1 | 6.0 | 2.752 | 0.0", "9.0 | 7.85 | 68.6 | 9.0 | 2.821 | 0.0", "12.0 | 9.35 | 114.8 | 12.0 | 2.906 | 0.0", "15.0 | 9.99 | 166.8 | 15.0 | 3.017 | 0.0", "18.0 | 9.68 | 219.6 | 18.0 | 3.149 | 0.0"]}, "tests_of_stability_r2SCAN": {"columns": ["strain_percent", "lowest_phonon", "stiffness_of_the_softest_long_wave_GPa"], "rows": ["15.0 | 1.37 THz at q = (1, 0, 0) | 7.4"]}, "path_PBEsol_strain_percent_and_stress_GPa": "0.0 -0.01; 1.2 1.19; 3.0 2.93; 6.0 5.46; 9.0 7.53; 12.0 9.04; 15.0 9.84; 16.1 9.87; 18.0 9.73; 21.0 8.65", "path_RPBE_strain_percent_and_stress_GPa": "0.0 0.0; 1.2 1.0; 3.0 2.42; 6.0 4.45; 9.0 5.99; 12.0 6.96; 14.0 7.17; 15.0 7.12; 15.8 7.02; 16.5 6.88; 18.0 6.46", "at_the_highest_stress_r2SCAN": {"space_group": "R3m (160)", "stresses_xx_yy_zz_yz_xz_xy_GPa_tension_positive": [2.15, 2.15, 9.99, 0.0, 0.0, 0.0], "bonds_in_the_cell_with_their_lengths_unstrained_and_here_ang": ["1 In–As: 2.65 to 3.02", "3 In–As: 2.65 to 2.70"], "structure": {"cell_ang": [[-2.16, -1.247, 4.057], [2.16, -1.247, 4.057], [0.0, 2.494, 4.057]], "atoms_ang": ["In 0.000 0.000 0.013", "As 0.000 0.000 3.030"]}}, "gaps_there_on_HSE06's_mesh_eV": {"HSE06": 0.0, "r2SCAN": 0.0}, "run_times": ["r²SCAN relaxation of the crystal, in VASP (2 atoms): 173 s on 16 vCPUs (AMD EPYC).", "r²SCAN relaxations along the path, in VASP, 2 runs (2 atoms): 402 to 1,205 s each on 16 vCPUs (AMD EPYC).", "r²SCAN single point at the peak, and a trial of moments, in VASP (2 atoms): 285 s on 16 vCPUs (AMD EPYC).", "HSE06 single point at the peak, in VASP (2 atoms): 906 s on 32 vCPUs (AMD EPYC).", "r²SCAN single point at the peak, in VASP (2 atoms): 21 s on 16 vCPUs (AMD EPYC).", "r²SCAN phonons and stiffness of the unstrained crystal, in VASP (32 atoms): 4,674 s on 32 vCPUs (AMD EPYC).", "r²SCAN phonons and stiffness of the strained crystal, in VASP (32 atoms): 5,890 s on 32 vCPUs (Intel Xeon).", "PBEsol relaxation of the crystal, in VASP (2 atoms): 38 s on 16 vCPUs (AMD EPYC).", "PBEsol relaxations along the path, in VASP (2 atoms): 582 s on 16 vCPUs (AMD EPYC).", "RPBE relaxation of the crystal, in VASP (2 atoms): 62 s on 16 vCPUs (AMD EPYC).", "RPBE relaxations along the path, in VASP (2 atoms): 774 s on 16 vCPUs (AMD EPYC)."]}